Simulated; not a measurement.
{"formula": "InCmSe2", "space_group": "R-3m", "property": "magnetic ground state among collinear orders", "method": {"name": "r²SCAN+rVV10", "program": "dft", "known_error": "On compounds of Ce, Yb and the actinides in our tests, it told rightly whether a magnet has a net moment or is an antiferromagnet in 29 of 41, and gave moments to 30 of 43 that have no magnetic order."}, "notes": ["The moments are spins alone, and a site's is that within a sphere whose radius is about 0.4 of its atom's shortest bond.", "The values with spin–orbit coupling rest on a further run, with no atom moved and the spins started along c. All the others leave it out.", "Nearly all the compounds of Cm from which the hull is built are copies of like elements' compounds, so a missing competing phase is likelier than usual.", "The nearest spins form triangles, whose three spins can't all be opposed. So a non-collinear order, which this search leaves out, may be lower."], "caution": "Some of these results are doubtful; see the notes after them.", "structure": {"cell": {"a": 4.186, "c": 23.036}, "sites": [["In", "3a", 0, 0, 0], ["Cm", "3b", 0, 0, 0.5], ["Se", "6c", 0, 0, 0.2377]], "relaxed_in": "r²SCAN+rVV10", "starting_structure": "a guess, made by putting other elements into another crystal's structure, with its cell estimated from like compounds, by learned potentials and a fit to DFT's volumes"}, "values": {"magnetic_order": "antiferromagnetic", "kind_of_order_is_decided_in_this_method": true, "net_moment_μB_per_formula_unit": 0.0, "site_moments_μB": {"Cm": [6.75, -6.75]}, "with_spin_orbit": {"sizes_of_spin_moments_μB": {"Cm": 6.58}}, "without_it_on_the_same_k_points": {"sizes_of_spin_moments_μB": {"Cm": 6.75}}, "list_of_orders": [{"order": "the ground state's order (spins opposed in 2/3 of the Cm–Cm pairs at 4.18 Å, 2/3 at 7.25 Å and 1/3 at 8.06 Å)", "energy_meV_per_magnetic_atom": -10.3}, {"order": "spins opposed in 2/3 of the Cm–Cm pairs at 4.18 Å, 1/3 at 7.25 Å and 1/3 at 8.06 Å", "energy_meV_per_magnetic_atom": -9.0}, {"order": "spins opposed in 2/3 of the Cm–Cm pairs at 4.18 Å, 2/3 at 7.25 Å and 2/3 at 8.06 Å", "energy_meV_per_magnetic_atom": -8.6}, {"order": "spins opposed in none of the Cm–Cm pairs at 4.18 Å, none at 7.25 Å and all at 8.06 Å", "energy_meV_per_magnetic_atom": -1.3}, {"order": "parallel spins", "energy_meV_per_magnetic_atom": 0}]}, "ground_state": {"method": "r²SCAN+rVV10", "program": "dft", "energy_above_hull_meV_per_atom": 69}, "notes_on_the_results": {"notes": ["By their coarse meshes of k-points, the list's energies can be several meV off.", "Spins are opposed in 2/3 of the Cm–Cm pairs at 4.19 Å. The spins form alternating (101) layers, 3.6 Å apart.", "This is the lowest state found from five collinear starts. The list's distances and energies, per Cm, are from rougher runs with fewer k-points, on the structure relaxed from parallel spins. With the two compared states relaxed and with the full k-points, this state lies 9.1 meV per Cm below parallel spins. In rougher runs, whose k-points may differ, another magnetic order lies only 1.6 meV per Cm above the one that is given, and has a gap in r²SCAN+rVV10 that is about 0.5 eV wider.", "At its size, the gap in r²SCAN+rVV10 is typically 20 to 40% too narrow, by our tests, and can be under half the real one."]}}